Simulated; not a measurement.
{"material": "F-43m CdSe(110) on Cmce Ba₅Sb₄(201)", "family": "junctions of semiconductors and insulators", "design": {"substrate": "Ba5Sb4", "film": "CdSe F-43m", "fit": 1}, "method": "One abrupt interface between two stoichiometric slabs in vacuum, at 0 K, with the film strained to the substrate. Indices are on the axes of each space group's standard setting. Each crystal was relaxed beforehand in r²SCAN+rVV10 in VASP. The learned potential PET-MAD ranked its faces and endings, and with D3 chose the arrangement, and but for magnetic metals and some other magnets set the film's thinning and inner displacements and each slab's far face, which DFT holds as they are. r²SCAN+rVV10 in our DFT code (PAW, 480 eV, dipole correction) relaxed up to 6 Å on each side of the interface, and the same atoms of each slab alone, for up to three pairs of endings. The values are those of the pair with the highest work of separation less the cost of its two cuts, which is the potential's less what the bare slabs gain in DFT. Band edges are those of the unstrained bulk crystals in HSE06, plus any spin–orbit shift from r²SCAN in VASP, lined up by the atoms' potentials in each slab's middle, and followed to the interface along any field there.", "check_against_measurements": {"summary": "The valence offsets were compared with published measurements on 103 pairs, whatever face was measured, and the conduction offsets on 40, many of them derived from measured gaps. They were 0.91 and 0.93 eV off (root mean square). Half of the valence offsets were within 0.38 eV, but 19 missed by over 1 eV, and the worst by 3.9 eV. Sorted afterwards, those with a face that is said to be made neutral by a partly filled plane, or with a warning of a field, did no better than predicting no change, and those with a gap of over 6 eV were about 1.2 eV off. The work and the dipole are unchecked. About a fifth of the library was added after this comparison: most of its magnets, ordered alloys and semimetals, every crystal of over 24 atoms, and those with Pr, Nd or a noble gas.", "properties": {"valence offset": {"bar": "missed, with a mean error in a change of 0.92 eV, against a bar of 0.35 and 1.76 for predicting no change", "least_change_taken_as_resolved": "0.95 eV"}, "conduction offset": {"bar": "missed, with a mean error in a change of 0.70 eV, against a bar of 0.35 and 1.42 for predicting no change", "least_change_taken_as_resolved": "0.95 eV"}}}, "known_limit": "Our DFT code often warns that a k-mesh, which is shifted off Γ, lacks the crystal's symmetry. For 107 bulk crystals with that warning, the HSE06 gaps were within 0.1 eV of VASP's. Its effect on the slabs is untested.", "warnings": ["Nothing tests how far the two crystals would react in time, or whether this interface could be grown. Other faces, endings or oxygen contents can give very different values."], "caution": "Some of these results are doubtful; see the notes after them.", "substrate": {"formula": "Ba5Sb4", "space_group": "Cmce", "lattice_lengths_A": [17.812, 9.064, 9.107], "face": "(201)", "cells_in_the_ending": 1, "outer_planes_before_relaxing": "BaSb₂, Ba₂ at 0.7 Å, Ba at 1.1 Å, BaSb₂ at 1.5 Å", "on_the_relaxed_bare_face": "each element's outermost atom lies at a depth of 0.0 Å for Ba and 0.2 Å for Sb", "hse06_gap_eV": 0.71, "r2scan_rvv10_gap_without_spin_orbit_coupling_eV": 0.46, "spin_orbit_coupling_included": true, "bare_ionisation_energy_eV": 3.16, "bare_electron_affinity_eV": 2.45}, "film": {"formula": "CdSe", "space_group": "F-43m", "lattice_lengths_A": [6.111, 6.111, 6.111], "face": "(110)", "cells_in_the_ending": 1, "outer_planes_before_relaxing": "CdSe, CdSe at 2.2 Å", "on_the_relaxed_bare_face": "each element's outermost atom lies at a depth of 0.0 Å for Se and 0.7 Å for Cd", "note": "The lattice lengths are the unstrained crystal's, and the bare levels the strained film's.", "hse06_gap_eV": 1.39, "r2scan_rvv10_gap_without_spin_orbit_coupling_eV": 1.01, "spin_orbit_coupling_included": true, "bare_ionisation_energy_eV": 6.18, "bare_electron_affinity_eV": 4.79}, "fit": "4 cells of CdSe(110) on 1 of Ba₅Sb₄(201), with [1-10] along [010], in 115.5 Å² and 151 atoms; the film is strained by +4.9% and +4.2% in the plane and −3.9% along its normal", "values": {"valence_offset_eV": -1.59, "conduction_offset_eV": -0.92, "work_of_separation_J_per_m2": 1.06, "shortest_distance_across_A": 2.75, "interface_dipole_eV": 1.42, "alignment": "a broken gap (type III), with the lower conduction edge in CdSe and the higher valence edge in Ba₅Sb₄"}, "standard_errors": {"valence_offset_eV": 0.2, "conduction_offset_eV": 0.2, "interface_dipole_eV": 0.2}, "definitions": {"valence_offset_eV": "The film's valence edge less the substrate's.", "conduction_offset_eV": "The film's conduction edge less the substrate's.", "work_of_separation_J_per_m2": "The energy to part the interface into two relaxed slabs, with the film still strained.", "shortest_distance_across_A": "The shortest distance between an atom of the substrate and one of the film.", "interface_dipole_eV": "How far joining raises the film's levels against the substrate's, from where a common vacuum level puts them.", "standard_errors": "Rough allowances for tied endings, a field in a slab, charge in r²SCAN's bands or a semimetal's gap on the k-mesh. They aren't statistical, and leave out the method's own error."}, "search": ["the learned potential PET-MAD, with D3's dispersion, relaxed 32 placings, and has a work of separation of 1.10 J/m² for this one", "Ba₅Sb₄ ends, before relaxing and in one cell of its face, in BaSb₂, Ba₂ at 0.7 Å, Ba at 1.1 Å, BaSb₂ at 1.5 Å", "CdSe ends, before relaxing and in one cell of its face, in CdSe, CdSe at 2.2 Å"], "other_endings": [], "bonding": "shortest distance across 2.75 Å (Cd–Sb, the film's atom first); contacts within 1.17 times their covalent radii and 0.7 Å of both atoms' shortest: Cd–Sb 3.5 per nm² at 2.75–2.85 Å, Se–Ba 8.7 per nm² at 3.12–3.51 Å, Cd–Ba 1.7 per nm² at 3.70–3.72 Å", "structure": {"cell_A": [[9.064, 0.0, 0.0], [-4.532, 12.738, 0.0], [0.0, 0.0, 57.6]], "symbols": "Ba Sb Sb Ba Ba Ba Sb Sb Ba Ba Sb Sb Ba Ba Ba Sb Sb Ba Ba Sb Sb Ba Ba Ba Sb Sb Ba Ba Sb Sb Ba Ba Ba Sb Sb Ba Ba Sb Sb Ba Ba Ba Sb Sb Ba Ba Sb Sb Ba Ba Ba Sb Sb Ba Ba Sb Sb Ba Ba Ba Sb Sb Ba Cd Se Cd Se Cd Se Cd Se Cd Se Cd Se Cd Se Cd Se Cd Se Cd Se Cd Se Cd Se Cd Se Cd Se Cd Se Cd Se Cd Se Cd Se Cd Se Cd Se Cd Se Cd Se Cd Se Cd Se Cd Se Cd Se Cd Se Cd Se Cd Se Cd Se Cd Se Cd Se Cd Se Cd Se Cd Se Cd Se Cd Se Cd Se Cd Se Cd Se Cd Se Cd Se Cd Se Cd Se", "substrate_atoms": 63, "positions_from_the_learned_potential_A": [[2.63, 9.72, 7.12], [3.38, 5.77, 7.32], [0.31, 12.53, 7.24], [2.08, 1.71, 7.68], [0.07, 5.9, 7.97], [-1.65, 9.95, 8.19], [4.68, 11.75, 8.65], [5.76, 6.66, 8.65], [5.98, 3.02, 8.56], [1.61, 12.13, 10.36], [1.02, 8.47, 10.21], [-0.02, 3.38, 10.21], [2.97, 5.24, 10.8], [4.58, 9.15, 11.02], [1.56, 0.43, 11.41], [4.52, 2.22, 11.6], [-0.97, 9.92, 11.79], [-1.54, 6.3, 11.83], [7.52, 2.62, 13.4], [3.51, 11.72, 13.49], [4.53, 6.73, 13.55], [1.54, 8.46, 13.94], [-0.0, 12.45, 14.21], [2.99, 3.71, 14.48], [0.0, 5.45, 14.86], [1.02, 0.45, 14.93], [-2.99, 9.55, 15.01], [6.07, 5.87, 16.59], [5.56, 2.24, 16.67], [-0.0, 9.98, 16.74], [2.99, 11.71, 17.13], [-0.0, 2.97, 17.39], [1.54, 6.97, 17.66], [4.53, 8.7, 18.05], [3.51, 3.71, 18.11], [2.99, 0.07, 18.2], [-1.54, 9.13, 19.77], [-1.02, 5.49, 19.86], [-0.0, 0.5, 19.92], [6.07, 2.23, 20.31], [4.53, 6.23, 20.58], [2.99, 10.22, 20.84], [0.0, 11.96, 21.23], [1.02, 6.96, 21.3], [1.54, 3.33, 21.38], [-2.95, 12.37, 23.0], [5.62, 8.72, 23.01], [4.55, 3.69, 23.01], [-1.63, 5.43, 23.84], [0.08, 9.64, 23.91], [6.45, 0.82, 23.68], [0.19, 2.59, 24.56], [3.6, 10.22, 24.46], [2.99, 6.55, 24.23], [3.23, 2.63, 26.15], [-1.62, 11.72, 26.22], [0.22, 7.11, 26.25], [5.89, 8.74, 26.82], [8.83, 0.24, 27.02], [-0.96, 5.03, 28.63], [4.96, 5.45, 27.12], [0.95, 12.69, 26.82], [0.54, 9.75, 28.48], [5.09, 0.79, 49.81], [2.82, 1.94, 50.48], [2.82, 3.53, 48.38], [5.09, 5.02, 48.28], [5.08, 0.34, 46.17], [2.82, 1.84, 46.24], [2.81, 3.49, 44.14], [5.08, 4.99, 44.14], [5.08, 0.31, 42.07], [2.81, 1.8, 42.07], [2.81, 3.49, 39.99], [5.08, 4.99, 39.99], [5.08, 0.31, 37.91], [2.81, 1.8, 37.91], [2.81, 3.49, 35.84], [5.08, 4.99, 35.84], [5.02, 0.24, 33.74], [2.83, 1.83, 33.7], [2.84, 3.65, 31.71], [5.17, 4.97, 31.78], [5.18, 0.68, 29.53], [2.87, 2.12, 29.5], [5.09, 7.16, 49.81], [2.82, 8.31, 50.48], [2.82, 9.9, 48.38], [-3.98, 11.39, 48.28], [5.08, 6.71, 46.17], [2.82, 8.21, 46.24], [2.81, 9.86, 44.14], [-3.98, 11.36, 44.14], [5.08, 6.67, 42.07], [2.81, 8.17, 42.07], [2.81, 9.86, 39.99], [-3.98, 11.36, 39.99], [5.08, 6.67, 37.91], [2.81, 8.17, 37.91], [2.81, 9.86, 35.84], [-3.98, 11.36, 35.84], [5.11, 6.73, 33.82], [2.83, 8.21, 33.69], [2.86, 9.95, 31.69], [-3.88, 11.38, 31.79], [5.03, 6.64, 29.74], [3.43, 8.8, 29.32], [0.56, 0.79, 49.81], [7.36, 1.94, 50.48], [7.36, 3.53, 48.38], [0.55, 5.02, 48.28], [0.55, 0.34, 46.17], [7.35, 1.84, 46.24], [7.35, 3.49, 44.14], [0.55, 4.99, 44.14], [0.55, 0.31, 42.07], [7.35, 1.8, 42.07], [7.35, 3.49, 39.99], [0.55, 4.99, 39.99], [0.55, 0.31, 37.91], [7.35, 1.8, 37.91], [7.35, 3.49, 35.84], [0.55, 4.99, 35.84], [0.58, 0.36, 33.9], [7.32, 1.72, 33.82], [7.51, 3.52, 31.95], [0.59, 5.06, 31.56], [0.89, 0.86, 30.54], [7.66, 1.94, 29.69], [0.56, 7.16, 49.81], [-1.71, 8.31, 50.48], [-1.71, 9.9, 48.38], [0.55, 11.39, 48.28], [0.55, 6.71, 46.17], [-1.72, 8.21, 46.24], [-1.72, 9.86, 44.14], [0.55, 11.36, 44.14], [0.55, 6.67, 42.07], [-1.72, 8.17, 42.07], [-1.72, 9.86, 39.99], [0.55, 11.36, 39.99], [0.55, 6.67, 37.91], [-1.72, 8.17, 37.91], [-1.72, 9.86, 35.84], [0.55, 11.36, 35.84], [0.58, 6.64, 33.72], [-1.67, 8.17, 33.8], [-1.71, 9.78, 31.72], [0.55, 11.43, 31.47], [2.55, 6.75, 27.68], [-1.73, 8.06, 29.73]], "relaxed_positions_A": [[2.63, 9.72, 7.12], [3.38, 5.77, 7.32], [0.31, 12.53, 7.24], [2.08, 1.71, 7.68], [0.07, 5.9, 7.97], [-1.65, 9.95, 8.19], [4.68, 11.75, 8.65], [5.76, 6.66, 8.65], [5.98, 3.02, 8.56], [1.61, 12.13, 10.36], [1.02, 8.47, 10.21], [-0.02, 3.38, 10.21], [2.97, 5.24, 10.8], [4.58, 9.15, 11.02], [1.56, 0.43, 11.41], [4.52, 2.22, 11.6], [-0.97, 9.92, 11.79], [-1.54, 6.3, 11.83], [7.52, 2.62, 13.4], [3.51, 11.72, 13.49], [4.53, 6.73, 13.55], [1.54, 8.46, 13.94], [0.0, 12.45, 14.21], [2.99, 3.71, 14.48], [0.0, 5.45, 14.86], [1.02, 0.45, 14.93], [-2.99, 9.55, 15.01], [6.07, 5.87, 16.59], [5.56, 2.24, 16.67], [0.0, 9.98, 16.74], [2.99, 11.71, 17.13], [0.0, 2.97, 17.39], [1.54, 6.97, 17.66], [4.53, 8.7, 18.05], [3.51, 3.71, 18.11], [2.99, 0.07, 18.2], [-1.54, 9.13, 19.77], [-1.02, 5.49, 19.86], [0.0, 0.5, 19.92], [6.07, 2.23, 20.31], [4.53, 6.23, 20.58], [2.99, 10.22, 20.84], [0.0, 11.96, 21.23], [1.02, 6.96, 21.3], [1.54, 3.33, 21.38], [-2.96, 12.37, 22.98], [5.65, 8.71, 23.03], [4.56, 3.7, 23.04], [-1.6, 5.44, 23.78], [0.07, 9.65, 23.89], [6.44, 0.81, 23.68], [0.18, 2.58, 24.59], [3.61, 10.22, 24.47], [3.0, 6.55, 24.23], [3.25, 2.62, 26.14], [-1.58, 11.73, 26.21], [0.21, 7.15, 26.26], [5.88, 8.76, 26.83], [8.86, 0.23, 27.03], [-0.97, 5.02, 28.61], [4.92, 5.44, 27.14], [0.96, 12.73, 26.84], [0.54, 9.76, 28.48], [5.1, 0.8, 49.82], [2.83, 1.95, 50.48], [2.83, 3.54, 48.38], [5.1, 5.03, 48.28], [5.09, 0.35, 46.17], [2.83, 1.85, 46.25], [2.82, 3.5, 44.15], [5.09, 5.0, 44.15], [5.09, 0.31, 42.07], [2.82, 1.81, 42.07], [2.82, 3.5, 39.99], [5.09, 5.0, 39.99], [5.09, 0.31, 37.92], [2.82, 1.81, 37.92], [2.82, 3.5, 35.84], [5.09, 5.0, 35.84], [5.03, 0.26, 33.72], [2.84, 1.84, 33.72], [2.84, 3.64, 31.69], [5.18, 4.97, 31.78], [5.17, 0.68, 29.53], [2.85, 2.1, 29.51], [5.1, 7.17, 49.82], [2.83, 8.31, 50.48], [2.83, 9.91, 48.38], [-3.97, 11.4, 48.28], [5.09, 6.72, 46.17], [2.83, 8.22, 46.25], [2.82, 9.87, 44.15], [-3.98, 11.37, 44.15], [5.09, 6.68, 42.07], [2.82, 8.18, 42.07], [2.82, 9.87, 39.99], [-3.98, 11.37, 39.99], [5.09, 6.68, 37.92], [2.82, 8.18, 37.92], [2.82, 9.87, 35.84], [-3.98, 11.37, 35.84], [5.11, 6.73, 33.79], [2.83, 8.22, 33.7], [2.85, 9.95, 31.67], [-3.89, 11.37, 31.81], [5.03, 6.65, 29.72], [3.43, 8.81, 29.33], [0.57, 0.8, 49.82], [7.36, 1.95, 50.48], [7.36, 3.54, 48.38], [0.56, 5.03, 48.28], [0.56, 0.35, 46.17], [7.36, 1.85, 46.25], [7.36, 3.5, 44.15], [0.56, 5.0, 44.15], [0.56, 0.31, 42.07], [7.35, 1.81, 42.07], [7.36, 3.5, 39.99], [0.56, 5.0, 39.99], [0.56, 0.31, 37.92], [7.35, 1.81, 37.92], [7.36, 3.5, 35.84], [0.56, 5.0, 35.84], [0.59, 0.37, 33.88], [7.33, 1.73, 33.84], [7.51, 3.52, 31.94], [0.6, 5.07, 31.58], [0.85, 0.86, 30.54], [7.63, 1.93, 29.73], [0.57, 7.17, 49.82], [-1.7, 8.31, 50.48], [-1.7, 9.91, 48.38], [0.56, 11.4, 48.28], [0.56, 6.72, 46.17], [-1.71, 8.22, 46.25], [-1.71, 9.87, 44.15], [0.56, 11.37, 44.15], [0.56, 6.68, 42.07], [-1.71, 8.18, 42.07], [-1.71, 9.87, 39.99], [0.56, 11.37, 39.99], [0.56, 6.68, 37.92], [-1.71, 8.18, 37.92], [-1.71, 9.87, 35.84], [0.56, 11.37, 35.84], [0.58, 6.66, 33.7], [-1.67, 8.17, 33.82], [-1.71, 9.79, 31.71], [0.54, 11.44, 31.5], [2.52, 6.74, 27.7], [-1.72, 8.05, 29.77]], "largest_force_eV_per_A": 0.027}, "notes_on_the_results": {"warnings": ["The slab of Ba₅Sb₄ carries a field, by which its levels are put 0.12 eV higher at the interface than in its middle. The values are less sure for that.", "In r²SCAN's narrower gaps the two crystals' bands overlap, so charge that passes between them may make the offsets too small.", "The joined cell has rearranged, moving an atom of Ba in Ba₅Sb₄ by 1.8 Å and an atom of Cd in CdSe by 2.7 Å, and another search could end elsewhere.", "The crystals have begun to react or mix, and the values include that. These atoms have lost at least half of their shortest bonds to their own crystal, and are bonded to the other: 1 Cd of CdSe (from Se to Sb)."]}, "run_times": ["structure search with the learned potential PET-MAD and D3 (151 atoms): 261 s on 16 vCPUs (AMD EPYC).", "r²SCAN+rVV10 potentials and edges of a bulk crystal in our DFT code, 2 runs (2 to 18 atoms): 6 to 13 s each on 16 vCPUs (AMD EPYC, Intel Xeon).", "HSE06 band edges of a bulk crystal in our DFT code, 2 runs (2 to 18 atoms): 11 to 25 s each on 16 vCPUs (AMD EPYC, Intel Xeon).", "r²SCAN+rVV10 relaxation of a slab in our DFT code, 3 runs (63 to 151 atoms): 153 to 946 s each on 16 vCPUs (Intel Xeon).", "r²SCAN+rVV10 single point of a slab in our DFT code, 3 runs (63 to 151 atoms): 53 to 615 s each on 16 vCPUs (AMD EPYC, Intel Xeon)."]}